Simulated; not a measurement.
{"material": "Pm-3m AuZn(110) on I-42d AgInTe₂(110)", "family": "metals on semiconductors and insulators", "design": {"substrate": "AgInTe2", "film": "AuZn", "fit": 1}, "method": "One abrupt interface between two stoichiometric slabs in vacuum, at 0 K, with the film strained to the substrate. Indices are on the axes of each space group's standard setting. Each crystal was relaxed beforehand in r²SCAN+rVV10 in VASP. The learned potential PET-MAD ranked its faces and endings, and with D3 chose the arrangement, and but for magnetic metals and some other magnets set the film's thinning and inner displacements and each slab's far face, which DFT holds as they are. r²SCAN+rVV10 in our DFT code (PAW, 480 eV, dipole correction) relaxed up to 6 Å on each side of the interface, and the same atoms of each slab alone, for up to three pairs of endings. The values are those of the pair with the highest work of separation less the cost of its two cuts, which is the potential's less what the bare slabs gain in DFT. Band edges are those of the unstrained bulk crystals in HSE06, plus any spin–orbit shift from r²SCAN in VASP, lined up by the atoms' potentials in each slab's middle, and followed to the interface along any field there.", "check_against_measurements": {"summary": "The barriers were compared with published measurements on 249 pairs, whatever face was measured and with a pair's two barriers related by its measured gap, and were 0.45 eV off for electrons and 0.53 for holes (root mean square), with the largest misses on wide gaps. Their differences between two substrates under one metal beat predicting none, though for electrons only narrowly without the gaps of over 5 eV, but those between two metals on one substrate didn't: they were 0.44 eV off against 0.38, though 70% of those measured at 0.2 eV or more had the right sign. The works were compared with those of 62 pairs, mostly from liquid drops on ceramics or glass and then raised by 28% (the median by which the solid metals' calculated surface energies exceed their liquids' measured surface tensions), and were 0.76 J/m² too high on average, most of all on nitrides, SiC and diamond, and their differences were worse than predicting none (1.04 against 0.54 J/m²). The dipole is unchecked. Where two metals' barriers were calculated to differ by 0.65 eV or more, the measured difference was typically a third of that, so a ranking of metals is the calculation's, and may not hold in real contacts. The 25 electron barriers that were calculated at 0.6 eV or less, with 1.5 eV or more for holes, were 0.5 eV too low on average. About a fifth of the library was added after this comparison: most of its magnets, ordered alloys and semimetals, every crystal of over 24 atoms, and those with Pr, Nd or a noble gas. Eleven electron barriers with those metals, seven of them Cr's, were then 0.77 eV off, or 0.43 without Cr on BN, which was 2.2 eV too low. Three more were stopped unfinished.", "properties": {"electron barrier": {"bar": "missed, with an error in a change of substrate of 0.63 eV, against a bar of 0.40 and 1.31 for predicting no change", "least_change_taken_as_resolved": "0.65 eV"}, "hole barrier": {"bar": "missed, with an error in a change of substrate of 0.80 eV, against a bar of 0.40 and 1.71 for predicting no change", "least_change_taken_as_resolved": "0.8 eV"}}, "failed": {"a barrier's change between two metals on one substrate": "an error of 0.44 eV, against a bar of 0.40 and 0.38 for predicting no change", "work of separation": "an error in a change of 1.04 J/m², against a bar of 0.45 and 0.54 for predicting no change"}}, "warnings": ["Nothing tests how far the two crystals would react in time, or whether this interface could be grown. Other faces, endings or oxygen contents can give very different values."], "caution": "Some of these results are doubtful; see the notes after them.", "substrate": {"formula": "AgInTe2", "space_group": "I-42d", "lattice_lengths_A": [6.496, 6.496, 12.691], "face": "(110)", "cells_in_the_ending": 1, "outer_planes_before_relaxing": "AgInTe₂, AgInTe₂ at 2.3 Å", "on_the_relaxed_bare_face": "each element's outermost atom lies at a depth of 0.0 Å for Te, 1.2 Å for In and 1.2 Å for Ag", "hse06_gap_eV": 0.8, "r2scan_rvv10_gap_without_spin_orbit_coupling_eV": 0.55, "spin_orbit_coupling_included": true, "bare_ionisation_energy_eV": 5.24, "bare_electron_affinity_eV": 4.44}, "film": {"formula": "AuZn", "space_group": "Pm-3m", "lattice_lengths_A": [3.14, 3.14, 3.14], "face": "(110)", "cells_in_the_ending": 1, "outer_planes_before_relaxing": "AuZn, AuZn at 2.2 Å", "on_the_relaxed_bare_face": "each element's outermost atom lies at a depth of 0.0 Å for Zn and 0.1 Å for Au", "note": "The lattice lengths are the unstrained crystal's, and the bare levels the strained film's.", "bare_work_function_eV": 4.8}, "fit": "4 cells of AuZn(110) on 1 of AgInTe₂(110), with [1-1-2] along [1-11], in 58.3 Å² and 88 atoms; the film is strained by +3.5% and +1.0% in the plane and −1.7% along its normal", "values": {"electron_barrier_eV": 0.17, "hole_barrier_eV": 0.63, "work_of_separation_J_per_m2": 1.06, "shortest_distance_across_A": 2.64, "interface_dipole_eV": 0.19}, "standard_errors": {"electron_barrier_eV": 0.2, "hole_barrier_eV": 0.2, "interface_dipole_eV": 0.2}, "definitions": {"electron_barrier_eV": "The substrate's conduction edge less the Fermi level.", "hole_barrier_eV": "The Fermi level less the substrate's valence edge.", "work_of_separation_J_per_m2": "The energy to part the interface into two relaxed slabs, with the film still strained.", "shortest_distance_across_A": "The shortest distance between an atom of the substrate and one of the film.", "interface_dipole_eV": "How far joining raises the film's levels against the substrate's, from where a common vacuum level puts them.", "standard_errors": "Rough allowances for tied endings, a field in a slab, charge in r²SCAN's bands or a semimetal's gap on the k-mesh. They aren't statistical, and leave out the method's own error."}, "search": ["the learned potential PET-MAD, with D3's dispersion, relaxed 32 placings, and has a work of separation of 1.07 J/m² for this one", "AgInTe₂ ends, before relaxing and in one cell of its face, in AgInTe₂, AgInTe₂ at 2.3 Å", "AuZn ends, before relaxing and in one cell of its face, in AuZn, AuZn at 2.2 Å"], "other_endings": [], "bonding": "shortest distance across 2.64 Å (Zn–Ag, the film's atom first); contacts within 1.17 times their covalent radii and 0.7 Å of both atoms' shortest: Zn–Ag 1.7 per nm² at 2.64 Å, Zn–Te 3.4 per nm² at 2.67–2.71 Å, Au–In 3.4 per nm² at 2.75–3.03 Å, Au–Ag 3.4 per nm² at 2.81–2.87 Å, Zn–In 1.7 per nm² at 2.93 Å", "structure": {"cell_A": [[7.834, 0.0, 0.0], [-2.446, 7.442, 0.0], [0.0, 0.0, 48.0]], "symbols": "Te Ag In Te Te Ag In Te Te Ag In Te Te Ag In Te Te Ag In Te Te Ag In Te Te Ag In Te Te Ag In Te Te Ag In Te Te Ag In Te Au Zn Au Zn Au Zn Au Zn Au Zn Au Zn Au Zn Au Zn Au Zn Au Zn Au Zn Au Zn Au Zn Au Zn Au Zn Au Zn Au Zn Au Zn Au Zn Au Zn Au Zn Au Zn Au Zn Au Zn", "substrate_atoms": 40, "positions_from_the_learned_potential_A": [[3.86, 2.85, 7.32], [3.36, 0.16, 8.07], [6.21, 4.16, 8.02], [-1.25, 6.55, 6.82], [2.86, 6.51, 9.65], [-2.17, 7.15, 9.34], [2.59, 3.72, 9.64], [0.02, 2.61, 9.65], [-1.17, 6.5, 11.88], [-1.22, 3.72, 11.9], [3.92, 0.0, 11.9], [3.99, 2.81, 11.92], [0.07, 2.81, 14.17], [2.69, 3.72, 14.19], [0.0, 0.0, 14.19], [2.74, 6.5, 14.21], [3.97, 2.77, 16.47], [3.92, 0.0, 16.49], [-1.22, 3.72, 16.49], [-1.15, 6.53, 16.51], [2.77, 6.53, 18.77], [0.0, 0.0, 18.79], [2.69, 3.72, 18.79], [0.05, 2.77, 18.81], [-1.17, 6.5, 21.06], [-1.22, 3.72, 21.08], [3.92, 0.0, 21.08], [3.99, 2.81, 21.1], [0.07, 2.81, 23.36], [2.69, 3.72, 23.38], [0.0, 0.0, 23.38], [2.74, 6.5, 23.4], [3.92, 2.75, 25.67], [1.43, 7.43, 25.64], [6.53, 3.72, 25.6], [-1.18, 6.52, 25.75], [2.73, 6.46, 27.92], [-2.36, 7.22, 28.17], [2.94, 3.55, 28.17], [0.08, 2.73, 27.84], [3.15, 6.4, 41.11], [0.52, 5.46, 41.18], [1.81, 4.53, 38.95], [1.86, 7.32, 38.98], [3.15, 6.39, 36.81], [0.52, 5.46, 36.81], [1.67, 4.36, 34.66], [1.79, 7.09, 34.64], [3.36, 6.54, 32.37], [0.51, 5.62, 32.58], [1.89, 4.86, 30.56], [4.46, 0.25, 30.21], [5.72, 4.53, 41.11], [3.09, 3.6, 41.18], [4.38, 2.67, 38.95], [4.43, 5.46, 38.98], [5.72, 4.53, 36.81], [3.09, 3.6, 36.81], [4.26, 2.51, 34.68], [4.27, 5.3, 34.63], [5.76, 4.59, 32.51], [3.18, 3.7, 32.53], [4.6, 2.94, 30.28], [4.8, 5.69, 30.23], [3.03, 0.81, 41.11], [-2.05, 7.32, 41.18], [-0.76, 6.39, 38.95], [1.74, 1.74, 38.98], [3.03, 0.81, 36.81], [-2.05, 7.32, 36.81], [-0.92, 6.25, 34.68], [1.59, 1.61, 34.6], [3.18, 0.85, 32.55], [0.54, 0.04, 32.52], [-0.53, 6.68, 30.29], [2.07, 1.89, 30.39], [0.46, 2.67, 41.11], [5.66, 1.74, 41.18], [6.95, 0.81, 38.95], [-0.83, 3.6, 38.98], [0.46, 2.67, 36.81], [5.66, 1.74, 36.81], [6.82, 0.65, 34.66], [-0.92, 3.41, 34.62], [0.55, 2.89, 32.35], [5.72, 1.89, 32.53], [7.1, 1.13, 30.49], [-0.74, 4.03, 30.1]], "relaxed_positions_A": [[3.86, 2.85, 7.32], [3.36, 0.16, 8.07], [6.21, 4.16, 8.02], [-1.25, 6.55, 6.82], [2.86, 6.51, 9.65], [-2.17, 7.15, 9.34], [2.59, 3.72, 9.64], [0.02, 2.61, 9.65], [-1.17, 6.5, 11.88], [-1.22, 3.72, 11.9], [3.92, 0.0, 11.9], [3.99, 2.81, 11.92], [0.07, 2.81, 14.17], [2.69, 3.72, 14.19], [0.0, 0.0, 14.19], [2.74, 6.5, 14.21], [3.97, 2.77, 16.47], [3.92, 0.0, 16.49], [-1.22, 3.72, 16.49], [-1.15, 6.53, 16.51], [2.77, 6.53, 18.77], [0.0, 0.0, 18.79], [2.69, 3.72, 18.79], [0.05, 2.77, 18.81], [-1.17, 6.5, 21.06], [-1.22, 3.72, 21.08], [3.92, 0.0, 21.08], [3.99, 2.81, 21.1], [0.07, 2.81, 23.36], [2.69, 3.72, 23.38], [0.0, 0.0, 23.38], [2.74, 6.5, 23.4], [3.91, 2.77, 25.64], [1.45, 7.45, 25.63], [6.54, 3.71, 25.62], [-1.17, 6.52, 25.72], [2.69, 6.47, 27.92], [-2.35, 7.13, 28.16], [2.96, 3.58, 28.17], [0.07, 2.68, 27.87], [3.16, 6.45, 41.23], [0.53, 5.52, 41.29], [1.81, 4.59, 39.06], [1.87, 7.38, 39.09], [3.16, 6.45, 36.92], [0.53, 5.52, 36.92], [1.64, 4.39, 34.71], [1.79, 7.13, 34.66], [3.46, 6.53, 32.4], [0.45, 5.69, 32.65], [1.8, 4.93, 30.62], [4.58, 0.23, 30.24], [5.73, 4.59, 41.23], [3.1, 3.66, 41.29], [4.38, 2.73, 39.06], [4.44, 5.52, 39.09], [5.73, 4.59, 36.92], [3.1, 3.66, 36.92], [4.27, 2.47, 34.71], [4.25, 5.27, 34.72], [5.77, 4.59, 32.55], [3.16, 3.75, 32.61], [4.48, 2.96, 30.38], [4.79, 5.61, 30.21], [3.03, 0.87, 41.23], [-2.04, 7.38, 41.29], [-0.76, 6.45, 39.06], [1.75, 1.8, 39.09], [3.03, 0.86, 36.92], [-2.04, 7.38, 36.92], [-0.96, 6.22, 34.81], [1.65, 1.64, 34.67], [3.24, 0.89, 32.47], [0.62, 0.07, 32.66], [-0.58, 6.66, 30.37], [2.01, 1.89, 30.37], [0.46, 2.73, 41.23], [5.66, 1.79, 41.29], [6.95, 0.87, 39.06], [-0.82, 3.66, 39.09], [0.46, 2.73, 36.92], [5.67, 1.8, 36.92], [6.84, 0.67, 34.71], [-0.95, 3.41, 34.69], [0.55, 2.94, 32.39], [5.76, 1.88, 32.48], [7.27, 1.02, 30.55], [-0.8, 3.99, 30.08]], "largest_force_eV_per_A": 0.019}, "notes_on_the_results": {"known_limit": "Against measurements of liquid metals on crystals with a gap, this method's works of separation did worse than predicting no change. They are those of ideal, clean faces, and can be many times the measured ones, above all on diamond, SiC and nitrides. Our DFT code often warns that a k-mesh, which is shifted off Γ, lacks the crystal's symmetry. For 107 bulk crystals with that warning, the HSE06 gaps were within 0.1 eV of VASP's. Its effect on the slabs is untested. ", "warnings": ["The Fermi level has reached r²SCAN's own conduction band, whose carriers hold it back, so the barriers are less sure. The edges are read just behind the relaxed atoms."]}, "run_times": ["structure search with the learned potential PET-MAD and D3 (88 atoms): 179 s on 16 vCPUs (AMD EPYC).", "r²SCAN+rVV10 potentials and edges of a bulk crystal in our DFT code (8 atoms): 6 s on 16 vCPUs (AMD EPYC).", "HSE06 band edges of a bulk crystal in our DFT code (8 atoms): 16 s on 16 vCPUs (AMD EPYC).", "r²SCAN+rVV10 relaxation of a slab in our DFT code, 3 runs (40 to 88 atoms): 69 to 378 s each on 16 vCPUs (AMD EPYC, Intel Xeon).", "r²SCAN+rVV10 single point of a slab in our DFT code, 3 runs (40 to 88 atoms): 39 to 248 s each on 16 vCPUs (AMD EPYC)."]}